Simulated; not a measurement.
{"formula": "Al7S10", "space_group": "R32", "property": "band gap", "method": {"name": "HSE06, without phonons or spin–orbit coupling, but for the values that name the coupling", "program": "dft", "known_error": "In our tests on 150 semiconductors to which it gave 1 to 4 eV, HSE06 missed the measured gap by 0.3 eV on average, and was up to about 1 eV too narrow in ionic ones."}, "notes": ["HSE06's band edges were sought on its k-mesh, at points where the ground state's bands lie at or near their edges, and where its own levels pointed to a narrower gap. So a place that symmetry doesn't fix is usually taken from those bands, and is only rough.", "Coordinates of k are in the reciprocal axes of the conventional cell."], "structure": {"cell": {"a": 12.859, "c": 16.184}, "sites": [["Al", "6c", 0, 0, 0.0795], ["Al", "18f", 0.0087, 0.5931, 0.7491], ["Al", "18f", 0.0771, 0.8832, 0.273], ["S", "6c", 0, 0, 0.3213], ["S", "9d", 0.4255, 0, 0], ["S", "9e", 0.8112, 0, 0.5], ["S", "18f", 0.0325, 0.5694, 0.387], ["S", "18f", 0.0694, 0.1884, 0.135]], "relaxed_in": "r²SCAN", "starting_structure": "a guess, made by putting other elements into another crystal's structure, and relaxing or resizing it with learned potentials"}, "values": {"band_gap_eV": 3.68, "gap_type": "indirect, but nearly direct", "valence_top_at": "zone-boundary point k = (0, 0.5, 1)", "conduction_bottom_at": "near k = (0, 0, 0.8)", "least_direct_gap_eV": 3.69, "least_direct_gap_at": "near k = (0, 0, 0.8)", "band_gap_with_spin_orbit_eV": 3.68}, "ground_state": {"method": "r²SCAN", "program": "dft", "energy_above_hull_meV_per_atom": 10, "band_gap_eV": 3.09, "magnetic_order": "none"}, "notes_on_the_results": {"notes": ["At their nearest, the two edges' k-points lie 0.29 Å⁻¹ apart.", "Spin–orbit coupling doesn't change the gap in r²SCAN on this structure, and so is taken not to change HSE06's."]}, "run_times": {"this_property": ["HSE06 single point with band energies (34 atoms, 2×2×2 k-mesh, bands at 2 k-points): 36 s on 16 vCPUs (AMD EPYC).", "r²SCAN+SOC single point with band energies (34 atoms, 3×3×3 k-mesh, with a search for the band edges over many further k-points): 2.0 min on 16 vCPUs (AMD EPYC).", "Together these used 42 vCPU-minutes.", "Of these, the runs added for a study of the band edges with spin–orbit coupling (methods run: r²SCAN+SOC) used 33 vCPU-minutes.", "A calculation may also rest on runs that weren't added for it."]}}